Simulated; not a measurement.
{"formula": "Ba4Nb2TeO12", "space_group": "R3m", "property": "band gap", "method": {"name": "HSE06, without phonons or spin–orbit coupling, but for the values that name the coupling", "program": "dft"}, "notes": ["The change that spin–orbit coupling makes to the gap is from HSE06 made self-consistent with it.", "Coordinates of k are in the reciprocal axes of the conventional cell."], "structure": {"cell": {"a": 5.793, "c": 28.393}, "sites": [["Ba", "3a", 0, 0, 0], ["Ba", "3a", 0, 0, 0.1478], ["Ba", "3a", 0, 0, 0.4228], ["Ba", "3a", 0, 0, 0.576], ["Nb", "3a", 0, 0, 0.2854], ["Nb", "3a", 0, 0, 0.8642], ["Te", "3a", 0, 0, 0.7063], ["O", "9b", 0.161, 0.839, 0.7402], ["O", "9b", 0.1695, 0.8305, 0.5023], ["O", "9b", 0.1711, 0.8289, 0.9172], ["O", "9b", 0.1721, 0.8279, 0.3299]], "relaxed_in": "r²SCAN", "starting_structure": "a guess, made by putting other elements into another crystal's structure, and relaxing or resizing it with learned potentials"}, "values": {"band_gap_eV": 4.43, "gap_type": "indirect", "valence_top_at": "Γ", "conduction_bottom_at": "zone-boundary point k = (0, 0, 1.5)", "least_direct_gap_eV": 4.47, "least_direct_gap_at": "zone-boundary point k = (0, 0, 1.5)", "band_gap_with_spin_orbit_eV": 4.42, "gap_type_with_spin_orbit": "indirect, but nearly direct", "least_direct_gap_with_spin_orbit_eV": 4.44}, "ground_state": {"method": "r²SCAN", "program": "dft", "energy_above_hull_meV_per_atom": 1, "band_gap_eV": 3.38, "band_gap_with_spin_orbit_eV": 3.36, "magnetic_order": "none"}, "notes_on_the_results": {"on_the_method": {"known_error": "In our tests on 35 oxides of early transition metals to which it gave over 4 eV, HSE06's gap was always wider than the measured one, mostly an edge of absorption, by 1.0 eV on average."}}, "run_times": {"this_property": ["HSE06 single point with band energies, 2 runs (19 atoms): 22 s (16 k-points, bands at 1 k-point) and 23 s (25 k-points, bands at 4 k-points) on 16 vCPUs (AMD EPYC).", "HSE06+SOC single point with band energies (19 atoms, 16 k-points, bands at 1 k-point): 2.3 min on 16 vCPUs (AMD EPYC).", "Together these used 49 vCPU-minutes."]}}